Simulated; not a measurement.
{"formula": "MnUTe3", "space_group": "Cmcm", "property": "plasma frequency and Fermi velocity", "method": {"name": "r²SCAN+rVV10", "program": "The DFT code and BoltzTraP2 26.3.1", "known_error": "In our tests on 28 metals, its plasma frequencies missed the measured ones by 13% in the median and were mostly too high, most of all in the magnets Fe and FeSn, at 1.7 and 2.6 times the measured."}, "notes": ["BoltzTraP2 interpolated the bands from 344 irreducible k-points. The sums over the Fermi surface are at 300 K, without spin–orbit coupling. The plasma frequency is Drude's, unscreened. All electrons are taken to have one mean free path λ, which isn't calculated. Correlations that make electrons heavier are left out.", "In reality an actinide's 5f bands are much changed by spin–orbit coupling and by correlation, which are left out, so these figures are only a rough guide wherever those bands reach the Fermi level.", "These are the figures of the magnetic order that is given, and can change much with that order.", "The remaining notes are on the crystal's structure and ground state.", "A partly filled 5f shell has several states in r²SCAN, and a calculation can end in one that is up to 0.1 eV per atom above the lowest, with another gap and another ranking of the magnetic orders. In our tests, r²SCAN's volumes for metals with moments on uranium ran from 4% too small to 7% too large.", "DFT can miss strong correlation in the 5f bands of uranium, so the real states at the Fermi level may be quite different.", "r²SCAN+rVV10 can give a metal moments that are too large, or that the real one lacks, and can choose the wrong order."], "caution": "The crystal's structure or ground state is in some doubt; see the notes after the results.", "values": {"plasma_frequency_eV": 1.31, "rms_fermi_velocity_1e5_m_per_s": 1.96, "resistivity_times_mean_free_path_1e-16_ohm_m2": 64.0, "lowest_plasma_frequency_eV": 0.79, "highest_plasma_frequency_eV": 1.72, "resistivity_times_mean_free_path_along_best_axis_1e-16_ohm_m2": 38.8, "resistivity_times_mean_free_path_along_worst_axis_1e-16_ohm_m2": 159, "spin_polarisation_of_current_percent": 76}, "structure": {"cell": {"a": 4.159, "b": 13.37, "c": 10.127}, "sites": [["Mn", "4a", 0, 0, 0], ["U", "4c", 0, 0.2452, 0.25], ["Te", "4c", 0, 0.9183, 0.25], ["Te", "8f", 0, 0.3559, 0.554]], "relaxed_in": "r²SCAN+rVV10", "starting_structure": "a guess, made by putting other elements into another crystal's structure, and relaxing or resizing it with learned potentials"}, "ground_state": {"method": "r²SCAN+rVV10", "program": "dft", "energy_above_hull_meV_per_atom": 24, "magnetic_order": "ferromagnetic"}, "notes_on_the_results": {"notes": ["The plasma frequency is 1.72 eV along c, 1.25 along a and 0.79 along b, with a root mean square of 1.31.", "The resistivity times λ is 38.8 × 10⁻¹⁶ Ω m² along c, 67.7 along a and 159 along b, with a harmonic mean of 64.0.", "The mean plasma frequency is 1.23 eV for the majority spin and 0.45 eV for the minority spin, which add in squares. In these sums the two spins have 0.47 and 0.01 states per eV and atom, with root-mean-square velocities of 1.86 and 4.08 × 10⁵ m/s. With one relaxation time, the current's spin polarisation is 76%, in favour of the majority spin.", "The remaining notes are on the crystal's structure and ground state.", "The ground state's moments on uranium are the spins alone, without the orbital moments that spin–orbit coupling brings. The real moments on uranium, and their order, may be quite different, and in many such metals they vanish."]}, "run_times": {"this_property": ["r²SCAN+rVV10 single point with band energies, 5 runs (10 atoms, 320 k-points, spin-polarised): from 79 s (bands at 66 k-points) to 3.4 min (bands at 144 k-points) on 16 vCPUs (Intel Xeon), summing to 11 min.", "BoltzTraP2, band interpolation and Boltzmann transport, 3 runs (10 atoms, 12 bands): from 3 s (66 irreducible k-points) to 6 s (344 irreducible k-points) on 4 vCPUs (AMD EPYC), summing to 13 s.", "Together these used 3.1 vCPU-hours."]}}